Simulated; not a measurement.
{"formula": "Y10RuIn3", "space_group": "P6_3/mmc", "property": "Bader charges", "method": {"name": "r²SCAN, with Bader's analysis of an all-electron density by linearised augmented plane waves (LAPW), on the structure that was relaxed by PAW", "program": "The DFT code, after a first analysis in the DFT code", "known_error": "LAPW is used since a first analysis by PAW showed a very flat density between the atoms. There a small change of the density can create, remove or multiply the electrons outside the atoms, and the DFT code warns that even a small error or strain can change an atom's charge by over 1 e. We give no figure for LAPW's own error, and these values are for one functional, one volume and one k-mesh, and for its default basis. A larger basis can still change or remove a faint maximum."}, "notes": ["Sites are numbered by element in the order of the structure's list, and are given only where an element's atoms differ by 0.05 e or more.", "A Bader charge is not an oxidation state: in a salt it's usually smaller, and in an alloy it also counts how the atoms share the space.", "Our own script averages the atoms' charges, and gives any maximum of the density on a bond between two like atoms of a non-metal or metalloid to those atoms.", "Electrons between the atoms, as in an electride, count as an atom's unless the density has a maximum there."], "structure": {"cell": {"a": 9.826, "c": 9.666}, "sites": [["Y", "2a", 0, 0, 0], ["Y", "6h", 0.5401, 0.0802, 0.25], ["Y", "12k", 0.2106, 0.4212, 0.0615], ["Ru", "2c", "1/3", "2/3", 0.25], ["In", "6h", 0.8819, 0.7638, 0.25]], "relaxed_in": "r²SCAN", "starting_structure": "a guess, made by putting other elements into another crystal's structure, and relaxing or resizing it with learned potentials"}, "values": {"mean_charges_e": {"Y": 1.06, "Ru": -3.76, "In": -2.07}, "charges_of_unlike_sites_e": {"Y1": 1.26, "Y2": 0.85, "Y3": 1.13}, "mean_basin_volumes_Å3": {"Y": 22.9, "Ru": 44.3, "In": 41.3}, "electrons_outside_the_atoms_per_formula_unit": 0.65}, "ground_state": {"method": "r²SCAN", "program": "dft", "energy_above_hull_meV_per_atom": 4, "magnetic_order": "none"}, "notes_on_the_results": {"notes": ["The density has maxima away from the nuclei, whose 0.65 electrons per formula unit belong to no atom.", "Those maxima are faint: on the way to a nearby nucleus the density falls by at most 0.041%. The charges of a formula unit's atoms add up to the electrons outside the atoms, and so depend on them too.", "A run by PAW on the same build, with a cutoff of 700 eV, has 0.68 electrons per formula unit outside the atoms, and the same charges within 0.02 e."]}, "run_times": {"this_property": ["r²SCAN single point with Bader charges (28 atoms, 5×5×5 k-mesh): 55 s on 16 vCPUs (Intel Xeon).", "r²SCAN all-electron LAPW single point with Bader charges (28 atoms, 5×5×5 k-mesh): 5.0 min on 4 vCPUs (Intel Xeon).", "r²SCAN single point with Bader charges (28 atoms, 5×5×5 k-mesh, 700 eV cutoff): 4.7 min on 4 vCPUs (Intel Xeon).", "Together these used 54 vCPU-minutes."]}}